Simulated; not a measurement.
{"formula": "Bi3AsO7", "space_group": "P-1", "property": "effective masses", "method": {"name": "r²SCAN without spin–orbit coupling or phonons, as the bare bands' conductivity masses, averaged over each edge's carriers at 300 K", "program": "The DFT code and BoltzTraP2 26.3.1"}, "notes": ["A carrier's mass is the harmonic mean over directions.", "The distance to the next band is the least at one k-point, among the states within 0.1 eV of the edge.", "Spin–orbit coupling on its heavy atoms can change the masses markedly.", "Coordinates of k are in the reciprocal axes of the conventional cell.", "The remaining notes are on the crystal's structure and ground state.", "With spin–orbit coupling a gap in r²SCAN is usually too narrow, so it needn't be nearer the real one than the gap without."], "caution": "Some of these results are doubtful; see the notes after them.", "structure": {"cell": {"a": 6.341, "b": 7.135, "c": 7.455, "alpha": 74.3, "beta": 89.22, "gamma": 74.87}, "sites": [["Bi", "2i", 0.2324, 0.5858, 0.3506], ["Bi", "2i", 0.2637, 0.5101, 0.8703], ["Bi", "2i", 0.4877, 0.01, 0.2531], ["As", "1a", 0, 0, 0], ["As", "1b", 0, 0, 0.5], ["O", "2i", 0.0851, 0.9411, 0.2659], ["O", "2i", 0.1197, 0.7328, 0.6042], ["O", "2i", 0.1468, 0.737, 0.0314], ["O", "2i", 0.2487, 0.0744, 0.9451], ["O", "2i", 0.2632, 0.0522, 0.518], ["O", "2i", 0.455, 0.3774, 0.1733], ["O", "2i", 0.4675, 0.339, 0.6548]], "relaxed_in": "r²SCAN", "starting_structure": "a guess, made by putting other elements into another crystal's structure, and relaxing or resizing it with learned potentials"}, "values": {"electron_mass_mₑ": 0.76, "electron_masses_by_direction_mₑ": {"at 2° from [011]": 0.55, "at 3° from [01−1]": 0.62, "at 2° from the normal to the bc plane": 1.9}, "electron_density_of_states_mass_mₑ": 1.3, "effective_density_of_conduction_states_at_300_K_per_cm3": 3.7e+19, "conduction_bottom_at": "near k = (0.29, 0.46, 0)", "distance_to_the_next_conduction_band_eV": 0.31, "hole_mass_mₑ": 3.0, "hole_masses_by_direction_mₑ": {"at 13° from a": 2.0, "at 21° from [1−11]": 3.5, "at 5° from [011]": 5.1}, "hole_density_of_states_mass_mₑ": 3.9, "effective_density_of_valence_states_at_300_K_per_cm3": 1.9e+20, "valence_top_at": "near k = (−0.03, 0.35, 0.32)", "distance_to_the_next_valence_band_eV": 0.06}, "ground_state": {"method": "r²SCAN", "program": "dft", "energy_above_hull_meV_per_atom": 63, "magnetic_order": "none"}, "notes_on_the_results": {"notes": ["The remaining notes are on the crystal's structure and ground state.", "Without spin–orbit coupling, a wide gap in r²SCAN of an oxide of Bi is typically within about 10% of the measured edge of absorption."], "on_the_method": {"known_error": "We have no test on bands as narrow as its holes', whose masses depend strongly on the functional, and whose real carriers often hop as small polarons."}}, "run_times": {"this_property": ["r²SCAN single point with band energies, 5 runs (22 atoms, 36 k-points): from 15 s (bands at 101 k-points) to 37 s (bands at 320 k-points) on 16 vCPUs (AMD EPYC), summing to 2.1 min.", "r²SCAN single point with band energies (22 atoms, 36 k-points, bands at 2 k-points): 16 s on 4 vCPUs (AMD EPYC).", "BoltzTraP2, band interpolation and Boltzmann transport (22 atoms, 4 bands, 617 irreducible k-points): 7 s on 4 vCPUs (Intel Xeon).", "Together these used 35 vCPU-minutes."]}}